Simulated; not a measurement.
{"material": "Fd-3m ZnGa₂O₄(100) on P4/nmm TmOI(001)", "family": "junctions of semiconductors and insulators", "design": {"substrate": "TmOI", "film": "ZnGa2O4", "fit": 1}, "method": "One abrupt interface between two stoichiometric slabs in vacuum, at 0 K, with the film strained to the substrate. Indices are on the axes of each space group's standard setting. Each crystal was relaxed beforehand in r²SCAN+rVV10 in VASP. The learned potential PET-MAD ranked its faces and endings, and with D3 chose the arrangement, and but for magnetic metals and some other magnets set the film's thinning and inner displacements and each slab's far face, which DFT holds as they are. r²SCAN+rVV10 in our DFT code (PAW, 480 eV, dipole correction) relaxed up to 6 Å on each side of the interface, and the same atoms of each slab alone, for up to three pairs of endings. The values are those of the pair with the highest work of separation less the cost of its two cuts, which is the potential's. A further search with PET-MAD and D3 then tried ZnGa₂O₄(100) ending in a chessboard of its tetrahedral cations, which needs a doubled cell. Its best pair of endings was relaxed in the same way, with its next if that was within 0.5 J/m², unless the potential put them over 1.5 J/m² behind the first search's best. They're ranked against single points of the first search's leading pair on that build, whose relaxed bare substrate they use where they share it. In that ranking the cuts' costs are from the bare slabs' DFT energies, with the potential's allowance for one face of a slab having relaxed more than the other. Any lead of under 0.4 J/m² then counts as a tie. Band edges are those of the unstrained bulk crystals in HSE06, plus any spin–orbit shift, lined up by the atoms' potentials in each slab's middle, and followed to the interface along any field there. The spin–orbit shifts of TmOI and ZnGa₂O₄ are from r²SCAN in VASP. For ZnGa₂O₄, VASP's first run ended with a residual of over 0.02 in its density, so the shifts are a second's, which left the kinetic energy's density unmixed.", "check_against_measurements": {"summary": "The valence offsets were compared with published measurements on 103 pairs, whatever face was measured, and the conduction offsets on 40, many of them derived from measured gaps. They were 0.91 and 0.93 eV off (root mean square). Half of the valence offsets were within 0.38 eV, but 19 missed by over 1 eV, and the worst by 3.9 eV. Sorted afterwards, those with a face that is said to be made neutral by a partly filled plane, or with a warning of a field, did no better than predicting no change, and those with a gap of over 6 eV were about 1.2 eV off. The work and the dipole are unchecked. About a fifth of the library was added after this comparison: most of its magnets, ordered alloys and semimetals, every crystal of over 24 atoms, and those with Pr, Nd or a noble gas.", "properties": {"valence offset": {"bar": "missed, with a mean error in a change of 0.92 eV, against a bar of 0.35 and 1.76 for predicting no change", "least_change_taken_as_resolved": "0.95 eV"}, "conduction offset": {"bar": "missed, with a mean error in a change of 0.70 eV, against a bar of 0.35 and 1.42 for predicting no change", "least_change_taken_as_resolved": "0.95 eV"}}}, "known_limit": "Our DFT code often warns that a k-mesh, which is shifted off Γ, lacks the crystal's symmetry. For 107 bulk crystals with that warning, the HSE06 gaps were within 0.1 eV of VASP's. Its effect on the slabs is untested.", "warnings": ["Nothing tests how far the two crystals would react in time, or whether this interface could be grown. Other faces, endings or oxygen contents can give very different values."], "caution": "Some of these results are doubtful; see the notes after them.", "substrate": {"formula": "TmOI", "space_group": "P4/nmm", "lattice_lengths_A": null, "face": "(001)", "cells_in_the_ending": 1, "outer_planes_before_relaxing": "I, Tm at 1.9 Å, O₂ at 3.0 Å", "on_the_relaxed_bare_face": "each element's outermost atom lies at a depth of 0.0 Å for I, 1.9 Å for Tm and 2.9 Å for O", "hse06_gap_eV": 4.01, "r2scan_rvv10_gap_without_spin_orbit_coupling_eV": 3.69, "spin_orbit_coupling_included": true, "bare_ionisation_energy_eV": 6.45, "bare_electron_affinity_eV": 2.45}, "film": {"formula": "ZnGa2O4", "space_group": "Fd-3m", "lattice_lengths_A": [8.322, 8.322, 8.322], "face": "(100)", "cells_in_the_ending": 2, "outer_planes_before_relaxing": "Zn, Ga₄O₈ at 1.0 Å, Zn₂ at 2.1 Å", "on_the_relaxed_bare_face": "each element's outermost atom lies at a depth of 0.0 Å for Zn, 0.3 Å for O and 0.4 Å for Ga", "note": "The lattice lengths are the unstrained crystal's, and the bare levels the strained film's.", "hse06_gap_eV": 4.41, "r2scan_rvv10_gap_without_spin_orbit_coupling_eV": 3.21, "spin_orbit_coupling_included": true, "bare_ionisation_energy_eV": 7.6, "bare_electron_affinity_eV": 3.19}, "fit": null, "values": {"valence_offset_eV": -0.41, "conduction_offset_eV": -0.0, "work_of_separation_J_per_m2": 0.35, "shortest_distance_across_A": 2.84, "interface_dipole_eV": 0.74, "alignment": "between types I and II, as the two conduction edges are nearly level"}, "standard_errors": {}, "definitions": {"valence_offset_eV": "The film's valence edge less the substrate's.", "conduction_offset_eV": "The film's conduction edge less the substrate's.", "work_of_separation_J_per_m2": "The energy to part the interface into two relaxed slabs, with the film still strained.", "shortest_distance_across_A": "The shortest distance between an atom of the substrate and one of the film.", "interface_dipole_eV": "How far joining raises the film's levels against the substrate's, from where a common vacuum level puts them."}, "search": ["the learned potential PET-MAD, with D3's dispersion, relaxed 30 placings of 2 pairs of endings in its first search and 32 more in its further one, and has a work of separation of 0.33 J/m² for the reported placing", "TmOI ends, before relaxing and in one cell of its face, in I, Tm at 1.9 Å, O₂ at 3.0 Å", "ZnGa₂O₄(100) is made neutral by a partly filled outer plane, and ends, before relaxing and in 2 cells of its face, in Zn, Ga₄O₈ at 1.0 Å, Zn₂ at 2.1 Å", "the potential has no spin, and was given Y in place of Tm"], "other_endings": null, "bonding": "shortest distance across 2.84 Å (Zn–I, the film's atom first); contacts within 1.17 times their covalent radii and 0.7 Å of both atoms' shortest: Zn–I 1.3 per nm² at 2.84 Å", "structure": {"cell_A": [[3.853, 7.705, 0.0], [-7.705, 3.853, 0.0], [0.0, 0.0, 48.0]], "symbols": "I Tm O O Tm I I Tm O O Tm I I Tm O O Tm I I Tm O O Tm I I Tm O O Tm I I Tm O O Tm I I Tm O O Tm I I Tm O O Tm I I Tm O O Tm I I Tm O O Tm I Zn O O O O Ga Ga Ga Ga O O O O Zn Zn O O O O Ga Ga Ga Ga O O O O Zn Zn O O O O Ga Ga Ga Ga O O O O Zn Zn O O O O Ga Ga Ga Ga O O O O Zn Zn O O O O Ga Ga Ga Ga O O O O Zn Zn O O O O Ga Ga Ga Ga O O O O Zn Zn O O O O Ga Ga Ga Ga O O O O Zn Zn O O O O Ga Ga Ga Ga O O O O Zn Zn O O O O Ga Ga Ga Ga O O O O Zn", "substrate_atoms": 60, "positions_from_the_learned_potential_A": [[-1.93, 3.85, 6.58], [-3.85, 5.78, 8.51], [-3.85, 3.85, 9.62], [-1.93, 5.78, 9.62], [-1.93, 3.85, 10.73], [-3.85, 5.78, 12.62], [-1.93, 3.85, 15.86], [-3.85, 5.79, 17.77], [-3.85, 3.86, 18.88], [-1.92, 5.78, 18.88], [-1.92, 3.85, 20.0], [-3.83, 5.78, 21.91], [-1.93, 7.7, 6.58], [-3.85, 9.63, 8.51], [-3.85, 7.7, 9.62], [-1.93, 9.63, 9.62], [-1.93, 7.71, 10.73], [-3.85, 9.63, 12.62], [-1.93, 7.71, 15.86], [-3.85, 9.63, 17.79], [-3.85, 7.71, 18.9], [-1.93, 9.64, 18.91], [-1.91, 7.69, 19.99], [-3.86, 9.64, 21.9], [-5.78, 3.85, 6.58], [0.0, 1.92, 8.51], [-3.85, 11.56, 9.62], [-5.78, 5.78, 9.62], [-5.78, 3.85, 10.73], [-0.0, 1.93, 12.62], [-5.78, 3.85, 15.86], [-0.01, 1.92, 17.77], [3.85, 7.7, 18.91], [-5.78, 5.78, 18.87], [-5.76, 3.88, 20.0], [-0.01, 1.94, 21.91], [1.93, 3.85, 6.58], [0.0, 5.78, 8.51], [0.0, 3.85, 9.62], [1.93, 5.78, 9.62], [1.93, 3.85, 10.73], [-0.0, 5.78, 12.62], [1.93, 3.85, 15.86], [0.01, 5.78, 17.77], [-0.0, 3.85, 18.88], [1.93, 5.78, 18.91], [1.91, 3.84, 19.99], [0.03, 5.77, 21.92], [1.93, 7.7, 6.58], [0.0, 9.63, 8.51], [0.0, 7.7, 9.62], [-1.93, 1.92, 9.62], [1.93, 7.71, 10.73], [-0.0, 9.63, 12.62], [1.93, 7.71, 15.86], [-3.86, 1.93, 17.77], [-0.0, 7.71, 18.88], [-1.94, 1.93, 18.88], [1.91, 7.72, 20.0], [-0.03, 9.61, 21.92], [-2.93, 6.45, 41.42], [2.15, 4.89, 41.14], [-2.21, 9.86, 41.14], [-3.66, 3.06, 41.14], [-0.32, 4.18, 41.14], [-5.38, 3.94, 40.94], [1.3, 3.16, 40.94], [0.53, 5.91, 40.94], [-0.5, 8.98, 40.94], [-1.28, 7.01, 41.1], [-4.6, 5.9, 41.1], [-6.94, 5.13, 41.03], [1.06, 7.8, 41.03], [-3.91, 9.38, 40.24], [-1.96, 3.54, 40.24], [-6.24, 6.77, 39.04], [0.36, 6.15, 39.04], [-0.49, 8.69, 39.04], [-5.39, 4.23, 39.04], [-4.43, 5.96, 39.02], [0.4, 1.15, 39.13], [1.43, 7.91, 39.13], [-1.45, 6.96, 39.02], [3.27, 7.1, 39.07], [-3.36, 7.72, 39.09], [-2.52, 5.2, 39.08], [-1.44, 1.97, 39.07], [0.91, 4.53, 38.03], [-4.86, 2.61, 38.03], [-1.68, 6.88, 37.11], [1.57, 7.96, 37.16], [0.26, 1.1, 37.16], [-4.2, 6.04, 37.11], [-1.49, 2.12, 37.11], [-2.45, 5.01, 37.11], [-3.42, 7.91, 37.11], [3.32, 6.95, 37.11], [-5.17, 8.92, 37.05], [-0.71, 3.99, 37.05], [-3.24, 3.15, 37.05], [-2.63, 9.77, 37.05], [-0.05, 7.42, 36.11], [-5.83, 5.5, 36.11], [-2.4, 4.85, 35.16], [-3.47, 8.07, 35.16], [3.38, 6.78, 35.16], [-1.55, 2.29, 35.16], [-0.53, 4.05, 35.11], [-3.42, 3.09, 35.11], [-2.46, 9.83, 35.11], [2.36, 5.01, 35.11], [-0.58, 9.03, 35.06], [0.49, 5.81, 35.06], [1.34, 3.25, 35.06], [-5.29, 3.89, 35.06], [-2.94, 6.46, 34.11], [-1.01, 0.68, 34.11], [2.2, 4.96, 33.16], [-2.29, 9.89, 33.16], [-3.58, 3.03, 33.16], [-0.37, 4.11, 33.16], [-5.35, 4.05, 33.12], [1.4, 3.09, 33.12], [0.43, 5.98, 33.12], [-0.53, 8.87, 33.12], [-1.33, 7.0, 33.07], [-4.55, 5.92, 33.07], [0.6, 1.22, 33.07], [1.23, 7.85, 33.07], [-3.9, 9.35, 32.12], [-1.97, 3.57, 32.12], [1.45, 2.93, 31.17], [0.38, 6.14, 31.17], [-0.48, 8.7, 31.17], [-5.4, 4.22, 31.17], [-4.38, 5.98, 31.12], [0.43, 1.16, 31.12], [1.4, 7.9, 31.12], [-1.49, 6.94, 31.12], [3.27, 7.11, 31.07], [-3.36, 7.74, 31.07], [-2.51, 5.18, 31.07], [-1.44, 1.96, 31.07], [0.92, 4.53, 30.12], [-4.86, 2.61, 30.12], [-1.67, 6.88, 29.18], [1.57, 7.96, 29.18], [0.25, 1.1, 29.19], [-4.21, 6.04, 29.18], [-1.49, 2.13, 29.12], [-2.45, 5.01, 29.12], [-3.42, 7.89, 29.13], [3.32, 6.95, 29.12], [-5.17, 8.93, 29.12], [-0.71, 4.0, 29.07], [-3.24, 3.15, 29.08], [-2.64, 9.77, 29.12], [-0.05, 7.42, 28.2], [-5.83, 5.5, 28.2], [-2.4, 4.86, 27.16], [-3.48, 8.08, 27.16], [-4.32, 10.61, 27.16], [-1.55, 2.28, 27.16], [-0.56, 4.05, 27.1], [-3.39, 3.09, 27.11], [-2.42, 9.83, 27.2], [2.32, 5.01, 27.2], [-0.59, 9.03, 27.19], [0.5, 5.81, 27.18], [1.35, 3.27, 27.2], [-5.3, 3.87, 27.21], [-2.92, 6.44, 26.02], [-1.03, 0.7, 26.01], [2.16, 4.95, 25.17], [-2.25, 9.9, 25.19], [-3.75, 2.99, 25.2], [-0.2, 4.15, 25.19], [-5.32, 4.16, 25.31], [1.36, 2.98, 25.31], [0.35, 6.05, 25.26], [-0.44, 8.8, 25.28], [-1.29, 7.06, 25.08], [-4.63, 5.95, 25.12], [-7.03, 5.03, 25.11], [1.19, 7.79, 25.07], [-3.9, 9.36, 24.68]], "relaxed_positions_A": [[-1.93, 3.85, 6.58], [-3.85, 5.78, 8.51], [-3.85, 3.85, 9.62], [-1.93, 5.78, 9.62], [-1.93, 3.85, 10.73], [-3.85, 5.78, 12.62], [-1.93, 3.85, 15.86], [-3.84, 5.79, 17.75], [-3.85, 3.86, 18.84], [-1.91, 5.78, 18.84], [-1.92, 3.85, 19.94], [-3.83, 5.78, 21.81], [-1.93, 7.7, 6.58], [-3.85, 9.63, 8.51], [-3.85, 7.7, 9.62], [-1.93, 9.63, 9.62], [-1.93, 7.71, 10.73], [-3.85, 9.63, 12.62], [-1.93, 7.71, 15.86], [-3.85, 9.63, 17.77], [-3.85, 7.71, 18.86], [-1.93, 9.64, 18.86], [-1.91, 7.69, 19.93], [-3.86, 9.64, 21.83], [-5.78, 3.85, 6.58], [0.0, 1.92, 8.51], [-3.85, 11.56, 9.62], [-5.78, 5.78, 9.62], [-5.78, 3.85, 10.73], [0.0, 1.93, 12.62], [-5.78, 3.85, 15.86], [-0.01, 1.92, 17.75], [3.85, 7.7, 18.86], [-5.78, 5.78, 18.83], [-5.76, 3.87, 19.93], [-0.01, 1.94, 21.82], [1.93, 3.85, 6.58], [0.0, 5.78, 8.51], [0.0, 3.85, 9.62], [1.93, 5.78, 9.62], [1.93, 3.85, 10.73], [0.0, 5.78, 12.62], [1.93, 3.85, 15.86], [0.01, 5.77, 17.75], [-0.0, 3.85, 18.83], [1.93, 5.78, 18.86], [1.91, 3.83, 19.93], [0.03, 5.77, 21.82], [1.93, 7.7, 6.58], [0.0, 9.63, 8.51], [0.0, 7.7, 9.62], [-1.93, 1.92, 9.62], [1.93, 7.71, 10.73], [0.0, 9.63, 12.62], [1.93, 7.71, 15.86], [-3.86, 1.93, 17.75], [-0.0, 7.71, 18.83], [-1.94, 1.93, 18.84], [1.91, 7.72, 19.94], [-0.03, 9.62, 21.83], [-2.94, 6.44, 41.39], [2.15, 4.89, 41.11], [-2.21, 9.86, 41.11], [-3.67, 3.06, 41.12], [-0.32, 4.18, 41.12], [-5.38, 3.94, 40.92], [1.3, 3.16, 40.92], [0.53, 5.91, 40.92], [-0.5, 8.98, 40.92], [-1.28, 7.01, 41.07], [-4.6, 5.9, 41.07], [-6.94, 5.13, 41.0], [1.06, 7.8, 41.0], [-3.91, 9.38, 40.22], [-1.97, 3.54, 40.21], [-6.24, 6.77, 39.01], [0.36, 6.15, 39.01], [-0.49, 8.69, 39.01], [-5.39, 4.23, 39.01], [-4.43, 5.96, 38.99], [0.4, 1.15, 39.11], [1.42, 7.91, 39.11], [-1.45, 6.95, 39.0], [3.27, 7.1, 39.05], [-3.36, 7.72, 39.06], [-2.52, 5.2, 39.06], [-1.44, 1.97, 39.05], [0.91, 4.53, 38.01], [-4.87, 2.61, 38.01], [-1.68, 6.88, 37.09], [1.57, 7.96, 37.13], [0.26, 1.1, 37.13], [-4.2, 6.04, 37.09], [-1.49, 2.12, 37.09], [-2.46, 5.0, 37.08], [-3.42, 7.91, 37.09], [3.32, 6.95, 37.09], [-5.17, 8.92, 37.03], [-0.71, 3.99, 37.03], [-3.24, 3.15, 37.03], [-2.64, 9.77, 37.03], [-0.05, 7.42, 36.08], [-5.83, 5.5, 36.08], [-2.4, 4.85, 35.13], [-3.48, 8.07, 35.13], [3.38, 6.78, 35.13], [-1.55, 2.29, 35.13], [-0.53, 4.05, 35.09], [-3.42, 3.09, 35.09], [-2.46, 9.83, 35.09], [2.36, 5.01, 35.09], [-0.59, 9.03, 35.04], [0.49, 5.81, 35.04], [1.34, 3.25, 35.04], [-5.29, 3.89, 35.04], [-2.94, 6.46, 34.09], [-1.01, 0.68, 34.09], [2.19, 4.96, 33.14], [-2.29, 9.88, 33.14], [-3.58, 3.03, 33.14], [-0.37, 4.11, 33.14], [-5.35, 4.05, 33.09], [1.39, 3.09, 33.09], [0.43, 5.98, 33.09], [-0.53, 8.87, 33.09], [-1.33, 7.0, 33.04], [-4.55, 5.92, 33.04], [0.6, 1.22, 33.04], [1.23, 7.85, 33.04], [-3.9, 9.35, 32.09], [-1.98, 3.57, 32.09], [1.45, 2.92, 31.15], [0.38, 6.14, 31.15], [-0.48, 8.7, 31.15], [-5.4, 4.21, 31.15], [-4.38, 5.98, 31.1], [0.43, 1.16, 31.1], [1.39, 7.9, 31.1], [-1.49, 6.94, 31.1], [3.27, 7.1, 31.05], [-3.37, 7.74, 31.05], [-2.51, 5.18, 31.05], [-1.44, 1.96, 31.05], [0.91, 4.53, 30.1], [-4.87, 2.61, 30.1], [-1.67, 6.88, 29.16], [1.57, 7.96, 29.16], [0.25, 1.1, 29.16], [-4.21, 6.04, 29.16], [-1.5, 2.13, 29.1], [-2.45, 5.01, 29.1], [-3.42, 7.89, 29.1], [3.32, 6.95, 29.1], [-5.17, 8.93, 29.09], [-0.71, 4.0, 29.05], [-3.24, 3.15, 29.05], [-2.64, 9.77, 29.09], [-0.05, 7.42, 28.17], [-5.83, 5.5, 28.18], [-2.4, 4.86, 27.13], [-3.48, 8.08, 27.13], [-4.33, 10.61, 27.13], [-1.55, 2.28, 27.13], [-0.56, 4.05, 27.07], [-3.39, 3.1, 27.08], [-2.43, 9.83, 27.18], [2.33, 5.01, 27.17], [-0.6, 9.03, 27.16], [0.5, 5.81, 27.15], [1.35, 3.27, 27.17], [-5.3, 3.87, 27.18], [-2.93, 6.45, 25.99], [-1.03, 0.69, 25.99], [2.16, 4.95, 25.14], [-2.25, 9.9, 25.15], [-3.74, 2.99, 25.17], [-0.21, 4.15, 25.16], [-5.32, 4.16, 25.28], [1.36, 2.97, 25.27], [0.34, 6.05, 25.24], [-0.44, 8.8, 25.25], [-1.29, 7.07, 25.05], [-4.63, 5.95, 25.09], [-7.03, 5.03, 25.08], [1.19, 7.78, 25.04], [-3.91, 9.38, 24.66]], "largest_force_eV_per_A": 0.026}, "notes_on_the_results": {"warnings": ["In the slab of TmOI, the elements' potentials have shifted from the bulk's by amounts that differ by 0.25 eV, and their mean places its edges.", "ZnGa₂O₄'s bare levels, and so the dipole, are those of its partly filled plane, and may be far from a real surface's. So may the line-up, where the crystals hardly bond.", "The 4f electrons of Tm are held in the core, as for a trivalent atom. The earlier build, which ran the first search's pairs and any first HSE06 run, had pslibrary's PAW files with an added f projector that was set by agreement with VASP.", "The comparison with measurements was made on an earlier build than this pair's runs, and wasn't repeated on theirs."], "why_null": "Values of other_endings, lattice_lengths_A and fit that aren't known to be sound are left out."}, "run_times": ["structure search with the learned potential PET-MAD and D3 (186 atoms): 697 s on 16 vCPUs (AMD EPYC).", "r²SCAN+rVV10 potentials and edges of a bulk crystal in our DFT code, 2 runs (6 to 14 atoms): 4 to 6 s each on 16 vCPUs (AMD EPYC).", "HSE06 band edges of a bulk crystal in our DFT code (6 atoms): 29 s on 16 vCPUs (AMD EPYC).", "HSE06 band edges of a bulk crystal in our DFT code (14 atoms): 18 s on 16 vCPUs (Intel Xeon).", "r²SCAN+rVV10 relaxation of a slab in our DFT code, 5 runs (60 to 186 atoms): 37 to 352 s each on 16 vCPUs (AMD EPYC, Intel Xeon).", "r²SCAN+rVV10 single point of a slab in our DFT code, 2 runs (186 atoms): 183 to 317 s each on 60 vCPUs (AMD EPYC, Intel Xeon).", "r²SCAN+rVV10 single point of a slab in our DFT code, 3 runs (60 to 126 atoms): 29 to 152 s each on 16 vCPUs (AMD EPYC, Intel Xeon).", "structure search with the learned potential PET-MAD and D3 (186 atoms): 525 s on 16 vCPUs (Intel Xeon).", "r²SCAN+rVV10 single point of a slab in our DFT code, 2 runs (186 atoms): 219 to 361 s each on 32 vCPUs (AMD EPYC).", "r²SCAN+rVV10 single point of a slab in our DFT code (60 atoms): 42 s on 8 vCPUs (AMD EPYC).", "r²SCAN+rVV10 single point of a slab in our DFT code, 2 runs (126 atoms): 104 to 176 s each on 16 vCPUs (AMD EPYC, Intel Xeon).", "potentials and band edges of a bulk crystal in our DFT code, in r²SCAN+rVV10, 2 runs (6 to 14 atoms): 6 to 8 s each on 16 vCPUs (Intel Xeon).", "r²SCAN+rVV10 relaxation of a slab in our DFT code, 2 runs (126 to 186 atoms): 56 to 1,203 s each on 16 vCPUs (AMD EPYC, Intel Xeon).", "energies of bare slabs, with their faces cut and relaxed, in the learned potential PET-MAD with D3 (126 atoms): 106 s on 4 vCPUs (AMD EPYC).", "HSE06 band edges of TmOI, at listed points and over the zone, in our DFT code (6 atoms): 10 s on 16 vCPUs (AMD EPYC).", "HSE06 band edges of ZnGa₂O₄, at listed points and over the zone, in our DFT code (14 atoms): 19 s on 16 vCPUs (AMD EPYC)."]}